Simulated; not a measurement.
{"subject": "Diffusion of Al in place of Si, with one Si vacancy, along the (103)[010] symmetric tilt boundary of WSi2 (C11b)", "series": ["Vacancies, alone or with a guest, diffusing along the (103)[010] symmetric tilt boundary of WSi2 (C11b), in which the moving element changes", "Diffusion of Al in place of Si, with one Si vacancy, along grain boundaries of WSi2 (C11b), in which the boundary changes"], "method": "Plane-wave PAW r²SCAN, at a cutoff of 330 eV, with no spin–orbit coupling, zero-point energy, tunnelling or entropy. The periodic cell has 210 sites and one defect, 10.1 Å from its images. Its size is fixed, as are the atoms at its second boundary, 14.2 Å away. The perfect crystal's cell has 81 sites, and meshes that are about as dense. The perfect crystal's lowest form was also relaxed in r²SCAN in a cell of 432 sites. That changes its lowest energy by -0.64 eV in r²SCAN, -0.55 eV in PBEsol and -0.53 eV in RPBE, and the segregation energies count from there. The perfect crystal's barriers are still the smaller cell's. A learned potential proposed the defect's forms and the hops between them, some of several atoms at once, within about 4.5 Å of the boundary. An optimiser of ours then relaxed on r²SCAN's forces the forms that might be lowest, and the forms and saddles of the lowest routes, aiming at 0.03 eV/Å, on 4 k-points and with a Gaussian smearing of 0.25 eV. Those runs had no spin. It passed by those of the host's hops that the potential, corrected by the case's DFT results, put about 0.3 eV or more under their route's top. Hops in which atoms pass from site to site in a ring round the cell, or that take an antisite about half its width from the rest of the defect, were left out. Each relaxed hop was traced from end to end, in steps that move no atom by more than about 1 Å, so a short one may have no points but its ends and its top. No frequencies were calculated. Each energy is a single point on 19 k-points, with a search for lower electronic states, extrapolated from a smearing of 0.15 eV. There the program solves a few k-points and interpolates to the rest, and the search's trials take a coarser mesh. The other methods are such single points on r²SCAN's deciding structures, on 19 k-points, scaled to their own volume of WSi2: PBEsol (330 eV, lengths × 0.9988) and RPBE (330 eV, lengths × 1.011). Lengths, charges and moments are r²SCAN's. A route is a chain of hops that carries Al on without end, at least partly along the named direction, and its migration barrier is its highest point over that defect's lowest form. A guest and its vacancy or extra atom travel together, within about half the cell's width, so routes on which they part are left out. Of the host's atoms only Si was sent from site to site, so forms and routes with antisites weren't sought, though any that turned up count. They could raise or lower the barrier. Each migration barrier counts from the lowest state in its own cell, so where the boundary binds the mover it can have a higher one than the crystal and still carry more.", "known_errors": "In random cases without a gap, a second search, twice as hard and on another potential, changed the easiest direction's value by 0.03 eV on average (2% of the mean value), and by over 0.1 eV in 4 of 32, and the other direction's by 0.02 eV on average (1% of the mean value), and by over 0.1 eV in 3 of 32. In tests, mostly of metals' grain boundaries, a new search in a cell of about twice the area changed the easiest direction's value by 0.15 eV on average (8% of the mean value), and by over 0.1 eV in 7 of 12, and the other direction's by 0.13 eV on average (6% of the mean value), and by over 0.1 eV in 3 of 11. One ordered boundary or interface at 0 K isn't a real one, which is more disordered and has many routes. In MoSi2 and WSi2 a defect's energy can converge slowly with the cell's size. So a weak binding's sign may differ at a lower coverage. ", "lab_check": "Too few measurements could be compared to pass or fail our migration barriers in conducting compounds. The mean error of r²SCAN was 1.56 eV for 3 loosely measured activation energies of guests in films of TiN (205% of their size, with all of ours too high). Such measurements disagree widely, and a film may have open gaps between its grains.", "clean_boundary": {"method": "r²SCAN", "crystal": "C11b", "disorientation_deg": 78.16, "energy_J_m2": 0.89, "excess_volume_A": 0.03, "work_of_separation_J_m2": 4.23, "roomiest_hole_radius_A": 1.75, "roomiest_hole_radius_in_the_bulk_A": 1.74, "repeat_in_coincidence_cells": 1, "found_by": "A search of 1,704 trials on interatomic potentials, ranked by the learned PET-MAD, varied the grains' slide, the boundary's number of atoms and its repeat, at the crystal's composition. r²SCAN relaxed the lowest candidates, and this is the lowest of those that ended soundly, or the simplest that ties with it."}, "in_the_perfect_crystal": [{"defect": "Al in place of Si, with one Si vacancy", "searched": {"PET-MAD": {"starts": 42, "forms": 11, "paths": 21}, "r²SCAN": {"forms": 10, "paths": 2, "further_tops_looked_at": 1}}, "forms": [{"form": "A", "Al": {"neighbours_A": {"Si": [2.56, 2.56, 2.64, 2.72, 2.94, 2.94], "W": [2.6, 2.62, 2.7, 2.7, 2.85]}, "next_atom_beyond_those_A": 3.33, "Voronoi_volume_A3": 15.1, "from_the_nearest_Si_site_A": 0.21, "Bader_charge_e": 2.0}, "emptiest_Si_site_before_it_was_emptied": {"neighbours_A": {"Si": [2.58, 2.63, 2.63, 2.63, 2.63, 3.21, 3.21, 3.21, 3.21], "W": [2.61, 2.61, 2.61, 2.61, 2.61]}, "next_atom_beyond_those_A": 4.12, "Voronoi_volume_A3": 13.4}, "nearest_atom_to_that_site_now_A": 2.42, "Al_to_that_A": 2.42, "over_the_lowest_form_eV": {"r²SCAN": 0.0}}, {"form": "B", "Al": {"neighbours_A": {"Si": [2.58, 2.6, 2.6, 2.62, 2.66, 3.16, 3.16, 3.21, 3.21], "W": [2.6, 2.65, 2.67, 2.67, 2.69]}, "next_atom_beyond_those_A": 4.13, "Voronoi_volume_A3": 13.7, "from_the_nearest_Si_site_A": 0.04, "Bader_charge_e": 2.07}, "emptiest_Si_site_before_it_was_emptied": {"neighbours_A": {"Si": [2.58, 2.63, 2.63, 2.63, 2.63, 3.21, 3.21, 3.21, 3.21], "W": [2.61, 2.61, 2.61, 2.61, 2.61]}, "next_atom_beyond_those_A": 4.12, "Voronoi_volume_A3": 13.4}, "nearest_atom_to_that_site_now_A": 2.43, "Al_to_that_A": 4.47, "over_the_lowest_form_eV": {"r²SCAN": 0.02}}, {"form": "C", "Al": {"neighbours_A": {"Si": [2.59, 2.61, 2.61, 2.62, 2.69, 3.18, 3.18, 3.21, 3.21], "W": [2.61, 2.63, 2.67, 2.67, 2.68]}, "next_atom_beyond_those_A": 4.12, "Voronoi_volume_A3": 13.7, "from_the_nearest_Si_site_A": 0.04, "Bader_charge_e": 2.06}, "emptiest_Si_site_before_it_was_emptied": {"neighbours_A": {"Si": [2.58, 2.63, 2.63, 2.63, 2.63, 3.21, 3.21, 3.21, 3.21], "W": [2.61, 2.61, 2.61, 2.61, 2.61]}, "next_atom_beyond_those_A": 4.12, "Voronoi_volume_A3": 13.4}, "nearest_atom_to_that_site_now_A": 2.45, "Al_to_that_A": 4.53, "over_the_lowest_form_eV": {"r²SCAN": 0.04}}, {"form": "D", "Al": {"neighbours_A": {"Si": [2.57, 2.57, 2.57, 2.63, 2.63, 3.18, 3.19, 3.29], "W": [2.64, 2.65, 2.65, 2.68, 2.68]}, "next_atom_beyond_those_A": 4.01, "Voronoi_volume_A3": 13.7, "from_the_nearest_Si_site_A": 0.04, "Bader_charge_e": 2.06}, "emptiest_Si_site_before_it_was_emptied": {"neighbours_A": {"Si": [2.58, 2.63, 2.63, 2.63, 2.63, 3.21, 3.21, 3.21, 3.21], "W": [2.61, 2.61, 2.61, 2.61, 2.61]}, "next_atom_beyond_those_A": 4.12, "Voronoi_volume_A3": 13.4}, "nearest_atom_to_that_site_now_A": 2.44, "Al_to_that_A": 3.17, "over_the_lowest_form_eV": {"r²SCAN": 0.15}}], "main_hops": [{"hop": 1, "between_forms": ["A", "A"], "atoms_that_move_A": [["Al", 2.21]], "Al_at_the_top": {"neighbours_A": {"W": [2.43, 2.43], "Si": [2.58, 2.58, 2.58, 2.58]}, "next_atom_beyond_those_A": 3.23, "Voronoi_volume_A3": 16.6, "Bader_charge_e": 2.0}, "top_over_its_two_ends_eV": {"r²SCAN": [0.59, 0.59]}, "top_over_the_lowest_form_eV": {"r²SCAN": 0.59}}, {"hop": 2, "between_forms": ["A", "D"], "atoms_that_move_A": [["Si", 2.29]], "Si_at_the_top": {"neighbours_A": {"W": [2.36, 2.38], "Al": [2.52], "Si": [2.54, 2.65, 2.68]}, "next_atom_beyond_those_A": 3.13, "Voronoi_volume_A3": 16.5, "Bader_charge_e": -0.11}, "top_over_its_two_ends_eV": {"r²SCAN": [0.67, 0.51]}, "top_over_the_lowest_form_eV": {"r²SCAN": 0.67}}], "lowest_route_in_any_direction": {"hops_in_a_repeat": 10, "repeat_A": 4.54, "highest_hop": 2, "migration_barrier_eV": {"r²SCAN": 0.67, "PBEsol": 0.67, "RPBE": 0.61}}}], "at_the_boundary": [{"defect": "Al in place of Si, with one Si vacancy", "searched": {"PET-MAD": {"starts": 118, "forms": 92, "paths": 169}, "r²SCAN": {"forms": 19, "paths": 13, "further_tops_looked_at": 7}}, "forms": [{"form": "A", "Al": {"height_A": 0.0, "neighbours_A": {"Si": [2.58, 2.58, 2.65, 2.67, 3.14, 3.14, 3.18], "W": [2.66, 2.66, 2.67, 2.67, 2.67, 2.68]}, "next_atom_beyond_those_A": 4.05, "Voronoi_volume_A3": 14.0, "from_the_nearest_Si_site_A": 0.09, "Bader_charge_e": 2.0}, "emptiest_Si_site_before_it_was_emptied": {"height_A": 0.0, "neighbours_A": {"Si": [2.58, 2.58, 2.67, 2.67, 3.21, 3.21, 3.24, 3.24], "W": [2.58, 2.58, 2.64, 2.64, 2.64, 2.64]}, "next_atom_beyond_those_A": 4.07, "Voronoi_volume_A3": 13.5}, "nearest_atom_to_that_site_now_A": 2.43, "Al_to_that_A": 3.21, "over_the_lowest_form_eV": {"r²SCAN": 0.0}}, {"form": "B", "Al": {"height_A": 1.95, "neighbours_A": {"W": [2.64, 2.64, 2.65, 2.65, 2.74], "Si": [2.65, 2.65, 2.66, 2.66, 3.15, 3.16, 3.18, 3.18]}, "next_atom_beyond_those_A": 3.87, "Voronoi_volume_A3": 15.2, "from_the_nearest_Si_site_A": 0.12, "Bader_charge_e": 1.83}, "emptiest_Si_site_before_it_was_emptied": {"height_A": 0.0, "neighbours_A": {"Si": [2.58, 2.58, 2.67, 2.67, 3.21, 3.21, 3.24, 3.24], "W": [2.58, 2.58, 2.64, 2.64, 2.64, 2.64]}, "next_atom_beyond_those_A": 4.07, "Voronoi_volume_A3": 13.5}, "nearest_atom_to_that_site_now_A": 2.43, "Al_to_that_A": 2.46, "over_the_lowest_form_eV": {"r²SCAN": 0.58}}, {"form": "C", "Al": {"height_A": 2.0, "neighbours_A": {"Si": [2.55, 2.57, 2.62, 2.72, 2.94, 2.94, 3.3, 3.33], "W": [2.62, 2.64, 2.71, 2.71, 2.85]}, "next_atom_beyond_those_A": 4.05, "Voronoi_volume_A3": 15.2, "from_the_nearest_Si_site_A": 0.18, "Bader_charge_e": 2.0}, "emptiest_Si_site_before_it_was_emptied": {"height_A": 2.03, "neighbours_A": {"Si": [2.59, 2.62, 2.62, 2.63, 2.63, 3.21, 3.21, 3.22, 3.24], "W": [2.61, 2.61, 2.62, 2.62, 2.62]}, "next_atom_beyond_those_A": 4.05, "Voronoi_volume_A3": 13.5}, "nearest_atom_to_that_site_now_A": 2.44, "Al_to_that_A": 2.45, "over_the_lowest_form_eV": {"r²SCAN": 1.12}}, {"form": "D", "Al": {"height_A": 2.04, "neighbours_A": {"Si": [2.55, 2.56, 2.67, 2.71, 2.93, 2.94], "W": [2.61, 2.63, 2.71, 2.72, 2.86]}, "next_atom_beyond_those_A": 3.33, "Voronoi_volume_A3": 15.2, "from_the_nearest_Si_site_A": 0.25, "Bader_charge_e": 2.02}, "emptiest_Si_site_before_it_was_emptied": {"height_A": 2.03, "neighbours_A": {"Si": [2.58, 2.62, 2.62, 2.63, 2.63, 3.2, 3.21, 3.21, 3.21], "W": [2.61, 2.61, 2.61, 2.62, 2.62]}, "next_atom_beyond_those_A": 4.06, "Voronoi_volume_A3": 13.5}, "nearest_atom_to_that_site_now_A": 2.38, "Al_to_that_A": 2.38, "over_the_lowest_form_eV": {"r²SCAN": 1.27}}, {"form": "E", "Al": {"height_A": 0.1, "neighbours_A": {"Si": [2.6, 2.72, 2.72, 3.17, 3.18, 3.18, 3.28], "W": [2.61, 2.61, 2.65, 2.65, 2.76, 2.76]}, "next_atom_beyond_those_A": 3.96, "Voronoi_volume_A3": 15.7, "from_the_nearest_Si_site_A": 0.1, "Bader_charge_e": 1.74}, "emptiest_Si_site_before_it_was_emptied": {"height_A": 2.03, "neighbours_A": {"Si": [2.58, 2.62, 2.62, 2.63, 2.63, 3.2, 3.21, 3.21, 3.21], "W": [2.61, 2.61, 2.61, 2.62, 2.62]}, "next_atom_beyond_those_A": 4.06, "Voronoi_volume_A3": 13.5}, "nearest_atom_to_that_site_now_A": 2.45, "Al_to_that_A": 2.5, "over_the_lowest_form_eV": {"r²SCAN": 1.48}}], "main_hops": [{"hop": 1, "between_forms": ["C", "D"], "atoms_that_move_A": [["Al", 2.2]], "Al_at_the_top": {"height_A": 2.04, "neighbours_A": {"W": [2.44, 2.46], "Si": [2.56, 2.56, 2.57, 2.6]}, "next_atom_beyond_those_A": 3.18, "Voronoi_volume_A3": 16.6, "Bader_charge_e": 1.99}, "top_over_its_two_ends_eV": {"r²SCAN": [0.59, 0.44]}, "top_over_the_lowest_form_eV": {"r²SCAN": 1.71}}, {"hop": 2, "between_forms": ["one that isn't listed", "D"], "atoms_that_move_A": [["Si", 2.28]], "Si_at_the_top": {"height_A": 2.15, "neighbours_A": {"W": [2.38, 2.4], "Si": [2.45, 2.46]}, "next_atom_beyond_those_A": 2.73, "Voronoi_volume_A3": 16.4, "Bader_charge_e": -0.01}, "top_over_the_lowest_form_eV": {"r²SCAN": 1.72}}, {"hop": 3, "between_forms": ["B", "E"], "atoms_that_move_A": [["Al", 2.38]], "Al_at_the_top": {"height_A": 0.93, "neighbours_A": {"W": [2.44, 2.44, 2.45, 2.45]}, "next_atom_beyond_those_A": 3.01, "Voronoi_volume_A3": 17.8, "Bader_charge_e": 1.56}, "top_over_its_two_ends_eV": {"r²SCAN": [1.99, 1.09]}, "top_over_the_lowest_form_eV": {"r²SCAN": 2.57}}], "lowest_route_along_[010]": {"hops_in_a_repeat": 10, "repeat_A": {"[010]": 3.21, "[-301]": 0.0}, "highest_hop": 2, "migration_barrier_eV": {"r²SCAN": 1.72, "PBEsol": 1.58, "RPBE": 1.52}}, "lowest_route_along_[-301]": {"hops_in_a_repeat": 16, "repeat_A": {"[010]": 1.61, "[-301]": 6.2}, "highest_hop": 3, "migration_barrier_eV": {"r²SCAN": 2.57, "PBEsol": 2.31, "RPBE": 2.24}}}], "result": {"in the perfect crystal": {"migration_barrier_eV": {"r²SCAN": 0.67, "PBEsol": 0.67, "RPBE": 0.61}}, "along [010]": {"migration_barrier_eV": {"r²SCAN": 1.72, "PBEsol": 1.58, "RPBE": 1.52}}, "along [-301]": {"migration_barrier_eV": {"r²SCAN": 2.57, "PBEsol": 2.31, "RPBE": 2.24}}, "segregation_energy_eV_negative_if_bound": {"r²SCAN": -1.5, "PBEsol": -1.36, "RPBE": -1.25}, "easiest_top_over_the_lowest_state_in_the_perfect_crystal_eV": {"r²SCAN": 0.22, "PBEsol": 0.22, "RPBE": 0.26}, "easiest_direction_less_the_perfect_crystal_eV": {"r²SCAN": 1.06, "PBEsol": 0.92, "RPBE": 0.9}, "agreement": "The methods agree on the sign. In r²SCAN, PBEsol and RPBE the migration barrier is higher along the boundary. They span 0.16 eV, or 15% of the largest.", "with_the_segregation_energy_counted": {"about": "That difference plus the segregation energy is the change in the activation energy of the flux that this defect carries, while it's dilute and in equilibrium with the perfect crystal. A strongly bound one soon fills its sites, and then gains less. Another defect may carry more.", "easiest_direction_less_the_perfect_crystal_eV": {"r²SCAN": -0.45, "PBEsol": -0.44, "RPBE": -0.35}, "agreement": "The methods agree on the sign. In r²SCAN, PBEsol and RPBE that flux has a lower activation energy along the boundary. They span 0.10 eV, or 22% of the largest."}, "log10_rates": {"about": "The common logarithm of (kT/h) exp(−E/kT), per second, with that migration barrier as E. The prefactor is assumed, and entropies and correlation are left out, so it may be off by a few powers of ten. It's for a defect that is already there.", "at_100_C": {"easiest direction": {"r²SCAN": -10.3, "PBEsol": -8.4, "RPBE": -7.6, "spread": 2.7}, "perfect crystal": {"r²SCAN": 3.8, "PBEsol": 3.8, "RPBE": 4.7, "spread": 0.9}}, "at_400_C": {"easiest direction": {"r²SCAN": 0.3, "PBEsol": 1.3, "RPBE": 1.8, "spread": 1.5}, "perfect crystal": {"r²SCAN": 8.1, "PBEsol": 8.1, "RPBE": 8.6, "spread": 0.5}}}}, "structures": {"of": "Al in place of Si, with one Si vacancy, at the boundary, relaxed in r²SCAN", "cell_A": [[8.029, -6.1993, 0.0], [8.029, 6.1993, 0.0], [0.0, 0.0, 28.3494]], "boundary_at_z_A": 14.17, "symbols": "W W W W W Si Si Si Si Si Si Si Si Si Si W W W W W W W W W W W W W W W W W W W W W W W W W W W W W W W W W W W W W W W W W W W W W W W W W W W W W W W W W W W W W W W W W Si Si Si Si Si Si Si Si Si Si Si Si Si Si Si Si Si Si Si Si Si Si Si Si Si Si Si Si Si Si Si Si Si Si Si Si Si Si Si Si Si Si Si Si Si Si Si Si Si Si Si Si Si Si Si Si Si Si Si Si Si Si Si Si Si Si Si Si Si Si Si Si Si Si Si Si Si Si Si Si Si Si Si Si Si Si Si Si Si Si Si Si Si Si Si Si Si Si Si Si Si Si Si Si Si Si Si Si Si Si Si Si Si Si Si Si Si Si Si Si Si Si Si Si Si Si Si Si Al", "lowest_form_A": [[1.61, 2.52, 0.0], [4.82, 2.52, 0.0], [8.03, 2.52, 0.0], [11.24, 2.52, 0.0], [14.45, 2.52, 0.0], [0.0, 0.5, 0.0], [0.0, 4.56, 0.0], [3.21, 0.5, 0.0], [3.21, 4.56, 0.0], [6.42, 0.5, 0.0], [6.42, 4.56, 0.0], [9.64, 0.5, 0.0], [9.64, 4.56, 0.0], [12.85, 0.5, 0.0], [12.85, 4.56, 0.0], [1.61, 0.03, 2.04], [0.0, 3.75, 4.05], [0.0, 1.25, 6.08], [1.6, 4.96, 8.1], [1.6, 2.48, 10.13], [-0.04, 6.2, 12.11], [-0.02, 3.69, 14.18], [-0.04, 6.2, 16.24], [1.6, 2.48, 18.22], [1.6, 4.96, 20.25], [-0.0, 1.25, 22.27], [-0.0, 3.75, 24.3], [1.6, 0.03, 26.31], [4.82, 0.03, 2.04], [3.21, 3.75, 4.05], [3.21, 1.25, 6.08], [4.82, 4.96, 8.1], [4.82, 2.48, 10.13], [3.21, 6.22, 12.09], [3.2, 3.64, 14.18], [3.21, 6.22, 16.26], [4.82, 2.48, 18.22], [4.82, 4.96, 20.25], [3.21, 1.25, 22.27], [3.21, 3.75, 24.3], [4.82, 0.03, 26.31], [8.03, 0.03, 2.04], [6.42, 3.75, 4.05], [6.42, 1.25, 6.08], [8.03, 4.96, 8.1], [8.04, 2.47, 10.12], [6.46, 6.2, 12.12], [6.45, 3.67, 14.18], [6.46, 6.2, 16.23], [8.04, 2.47, 18.23], [8.03, 4.96, 20.25], [6.42, 1.25, 22.27], [6.42, 3.75, 24.3], [8.03, 0.03, 26.31], [11.24, 0.03, 2.04], [9.64, 3.75, 4.05], [9.64, 1.25, 6.08], [11.24, 4.97, 8.1], [11.24, 2.48, 10.12], [9.64, 6.19, 12.15], [9.64, 3.71, 14.18], [9.64, 6.19, 16.2], [11.24, 2.48, 18.23], [11.24, 4.97, 20.25], [9.64, 1.25, 22.27], [9.64, 3.75, 24.3], [11.24, 0.03, 26.31], [14.45, 0.03, 2.04], [12.85, 3.75, 4.05], [12.85, 1.26, 6.08], [14.45, 4.96, 8.1], [14.45, 2.47, 10.12], [12.84, 6.18, 12.14], [12.85, 3.73, 14.18], [12.84, 6.18, 16.2], [14.45, 2.47, 18.23], [14.45, 4.96, 20.25], [12.85, 1.26, 22.27], [12.85, 3.75, 24.3], [14.45, 0.03, 26.31], [1.61, 4.17, 2.03], [0.0, 2.09, 2.03], [1.61, 5.8, 4.05], [1.61, 1.69, 4.07], [1.61, 3.32, 6.07], [0.0, 5.39, 6.09], [1.6, 0.82, 8.11], [-0.0, 2.9, 8.12], [-0.0, 4.53, 10.12], [-0.01, 0.41, 10.15], [1.62, 4.15, 12.18], [0.01, 2.05, 12.17], [1.62, 1.68, 14.18], [0.01, 2.05, 16.18], [1.62, 4.15, 16.17], [-0.01, 0.41, 18.2], [-0.0, 4.53, 18.23], [-0.0, 2.9, 20.23], [1.6, 0.82, 20.24], [0.0, 5.4, 22.26], [1.6, 3.32, 22.28], [1.61, 1.69, 24.28], [1.61, 5.8, 24.3], [0.0, 2.09, 26.32], [1.61, 4.17, 26.32], [4.82, 4.17, 2.03], [3.21, 2.09, 2.03], [4.82, 5.8, 4.05], [4.82, 1.69, 4.07], [4.82, 3.32, 6.07], [3.21, 5.39, 6.09], [4.82, 0.83, 8.1], [3.21, 2.91, 8.12], [3.22, 4.54, 10.14], [3.21, 0.42, 10.14], [4.82, 4.21, 12.26], [3.22, 2.07, 12.16], [4.81, 1.68, 14.18], [3.22, 2.07, 16.19], [4.82, 4.21, 16.09], [3.21, 0.42, 18.2], [3.22, 4.54, 18.21], [3.21, 2.91, 20.23], [4.82, 0.83, 20.24], [3.21, 5.39, 22.26], [4.82, 3.32, 22.28], [4.82, 1.69, 24.28], [4.82, 5.8, 24.3], [3.21, 2.09, 26.32], [4.82, 4.17, 26.32], [8.03, 4.17, 2.03], [6.42, 2.09, 2.03], [8.03, 5.8, 4.05], [8.03, 1.69, 4.07], [8.03, 3.32, 6.08], [6.42, 5.39, 6.1], [8.03, 0.82, 8.1], [6.42, 2.91, 8.12], [6.42, 4.54, 10.14], [6.42, 0.42, 10.14], [8.02, 4.12, 12.15], [6.4, 2.07, 12.16], [8.0, 5.71, 14.18], [8.0, 1.69, 14.18], [6.4, 2.07, 16.19], [8.02, 4.12, 16.2], [6.42, 0.42, 18.21], [6.42, 4.54, 18.21], [6.42, 2.91, 20.23], [8.03, 0.82, 20.25], [6.42, 5.39, 22.26], [8.03, 3.32, 22.28], [8.03, 1.69, 24.28], [8.03, 5.8, 24.3], [6.42, 2.09, 26.32], [8.03, 4.17, 26.32], [11.24, 4.17, 2.03], [9.64, 2.09, 2.03], [11.24, 5.8, 4.06], [11.24, 1.69, 4.07], [11.24, 3.32, 6.07], [9.64, 5.4, 6.1], [11.24, 0.82, 8.1], [9.64, 2.9, 8.12], [9.64, 4.53, 10.13], [9.65, 0.41, 10.14], [11.24, 4.12, 12.15], [9.63, 2.03, 12.18], [11.24, 5.73, 14.18], [11.28, 1.67, 14.18], [9.63, 2.03, 16.17], [11.24, 4.12, 16.2], [9.65, 0.41, 18.2], [9.64, 4.53, 18.22], [9.64, 2.9, 20.23], [11.24, 0.82, 20.25], [9.63, 5.4, 22.26], [11.24, 3.32, 22.28], [11.24, 1.69, 24.28], [11.24, 5.8, 24.3], [9.64, 2.09, 26.32], [11.24, 4.17, 26.32], [14.45, 4.17, 2.03], [12.85, 2.09, 2.03], [14.45, 5.8, 4.05], [14.45, 1.69, 4.07], [14.45, 3.32, 6.07], [12.85, 5.4, 6.09], [14.45, 0.82, 8.1], [12.85, 2.9, 8.12], [12.85, 4.53, 10.12], [12.85, 0.4, 10.15], [14.45, 4.12, 12.15], [12.86, 2.0, 12.2], [14.49, 5.72, 14.18], [14.44, 1.67, 14.18], [12.86, 2.0, 16.15], [14.45, 4.12, 16.2], [12.85, 0.4, 18.2], [12.85, 4.53, 18.23], [12.84, 2.9, 20.23], [14.45, 0.82, 20.25], [12.85, 5.4, 22.26], [14.45, 3.32, 22.28], [14.45, 1.69, 24.28], [14.45, 5.8, 24.3], [12.85, 2.09, 26.32], [14.45, 4.17, 26.32], [1.61, 5.79, 14.18]], "top_of_the_easiest_route_A": [[1.61, 2.52, 0.0], [4.82, 2.52, 0.0], [8.03, 2.52, 0.0], [11.24, 2.52, 0.0], [14.45, 2.52, 0.0], [0.0, 0.5, 0.0], [0.0, 4.56, 0.0], [3.21, 0.5, 0.0], [3.21, 4.56, 0.0], [6.42, 0.5, 0.0], [6.42, 4.56, 0.0], [9.64, 0.5, 0.0], [9.64, 4.56, 0.0], [12.85, 0.5, 0.0], [12.85, 4.56, 0.0], [1.6, 0.03, 2.03], [-0.0, 3.74, 4.04], [-0.01, 1.25, 6.06], [1.6, 4.97, 8.08], [1.6, 2.46, 10.0], [-0.05, 6.27, 12.16], [-0.04, 3.74, 14.28], [0.01, 6.21, 16.22], [1.61, 2.48, 18.25], [1.61, 4.97, 20.26], [0.0, 1.26, 22.28], [0.0, 3.75, 24.3], [1.61, 0.04, 26.31], [4.82, 0.03, 2.03], [3.21, 3.74, 4.04], [3.21, 1.25, 6.06], [4.81, 4.96, 8.09], [4.82, 2.48, 10.12], [3.24, 6.22, 12.14], [3.25, 3.76, 14.27], [3.22, 6.2, 16.22], [4.83, 2.48, 18.24], [4.82, 4.97, 20.26], [3.22, 1.26, 22.28], [3.22, 3.75, 24.3], [4.82, 0.04, 26.31], [8.03, 0.03, 2.04], [6.42, 3.74, 4.05], [6.42, 1.25, 6.07], [8.02, 4.96, 8.09], [8.03, 2.47, 10.12], [6.4, 6.17, 12.14], [6.43, 3.73, 14.19], [6.44, 6.21, 16.21], [8.03, 2.48, 18.24], [8.03, 4.97, 20.26], [6.43, 1.26, 22.28], [6.43, 3.75, 24.3], [8.03, 0.04, 26.31], [11.24, 0.03, 2.04], [9.63, 3.74, 4.05], [9.63, 1.25, 6.07], [11.24, 4.96, 8.1], [11.23, 2.46, 10.12], [9.62, 6.12, 12.14], [9.64, 3.72, 14.2], [9.65, 6.21, 16.22], [11.24, 2.48, 18.24], [11.24, 4.97, 20.26], [9.64, 1.26, 22.28], [9.64, 3.75, 24.3], [11.24, 0.04, 26.31], [14.45, 0.03, 2.03], [12.84, 3.74, 4.05], [12.84, 1.25, 6.07], [14.45, 4.96, 8.09], [14.42, 2.47, 10.09], [12.89, 6.14, 12.14], [12.83, 3.72, 14.19], [12.84, 6.2, 16.22], [14.45, 2.48, 18.24], [14.46, 4.97, 20.26], [12.85, 1.26, 22.28], [12.85, 3.75, 24.3], [14.46, 0.04, 26.31], [1.6, 4.17, 2.03], [-0.0, 2.09, 2.03], [1.6, 5.8, 4.05], [1.6, 1.68, 4.06], [1.6, 3.31, 6.07], [-0.01, 5.39, 6.09], [1.61, 0.8, 8.09], [-0.02, 2.91, 8.1], [0.04, 4.5, 10.18], [0.0, 0.43, 10.16], [2.59, 3.21, 12.02], [1.58, 5.66, 14.08], [1.66, 1.72, 14.12], [0.02, 2.06, 16.19], [1.61, 4.14, 16.21], [0.01, 0.43, 18.22], [0.0, 4.54, 18.24], [0.0, 2.91, 20.24], [1.61, 0.83, 20.26], [0.0, 5.4, 22.26], [1.61, 3.32, 22.29], [1.61, 1.69, 24.29], [1.61, 5.81, 24.3], [0.0, 2.1, 26.32], [1.61, 4.18, 26.32], [4.82, 4.17, 2.03], [3.21, 2.09, 2.03], [4.81, 5.8, 4.05], [4.82, 1.68, 4.07], [4.82, 3.31, 6.07], [3.21, 5.39, 6.09], [4.8, 0.82, 8.11], [3.22, 2.89, 8.1], [3.18, 4.58, 10.08], [3.22, 0.46, 10.22], [4.88, 4.12, 12.17], [4.83, 5.75, 14.18], [4.76, 1.68, 14.12], [3.22, 2.06, 16.21], [4.84, 4.14, 16.22], [3.22, 0.43, 18.22], [3.22, 4.54, 18.24], [3.22, 2.91, 20.24], [4.82, 0.83, 20.26], [3.22, 5.4, 22.26], [4.82, 3.32, 22.29], [4.82, 1.69, 24.29], [4.82, 5.81, 24.3], [3.21, 2.1, 26.32], [4.82, 4.18, 26.32], [8.03, 4.17, 2.03], [6.42, 2.09, 2.03], [8.03, 5.8, 4.05], [8.02, 1.68, 4.07], [8.02, 3.31, 6.08], [6.42, 5.39, 6.09], [8.03, 0.82, 8.11], [6.4, 2.89, 8.13], [6.42, 4.54, 10.12], [6.41, 0.41, 10.13], [8.04, 4.14, 12.14], [6.38, 2.04, 12.16], [8.03, 5.75, 14.16], [8.03, 1.69, 14.17], [6.42, 2.05, 16.18], [8.04, 4.14, 16.2], [6.43, 0.43, 18.22], [6.44, 4.55, 18.24], [6.43, 2.91, 20.24], [8.03, 0.83, 20.26], [6.43, 5.4, 22.27], [8.03, 3.32, 22.28], [8.03, 1.69, 24.29], [8.03, 5.81, 24.3], [6.43, 2.1, 26.32], [8.03, 4.18, 26.32], [11.24, 4.17, 2.03], [9.63, 2.09, 2.03], [11.24, 5.8, 4.05], [11.24, 1.68, 4.07], [11.24, 3.31, 6.07], [9.63, 5.39, 6.09], [11.23, 0.82, 8.1], [9.63, 2.9, 8.12], [9.64, 4.55, 10.11], [9.62, 0.38, 10.17], [11.24, 4.13, 12.14], [9.63, 2.05, 12.16], [11.24, 5.78, 14.15], [11.24, 1.68, 14.17], [9.64, 2.05, 16.19], [11.24, 4.14, 16.2], [9.64, 0.43, 18.22], [9.64, 4.54, 18.23], [9.64, 2.91, 20.24], [11.24, 0.83, 20.26], [9.64, 5.4, 22.27], [11.24, 3.32, 22.28], [11.24, 1.69, 24.29], [11.24, 5.81, 24.3], [9.64, 2.1, 26.32], [11.24, 4.18, 26.32], [14.45, 4.17, 2.03], [12.84, 2.09, 2.03], [14.45, 5.8, 4.05], [14.45, 1.68, 4.06], [14.45, 3.31, 6.07], [12.85, 5.39, 6.1], [14.45, 0.82, 8.1], [12.84, 2.9, 8.12], [12.85, 4.54, 10.13], [12.85, 0.42, 10.13], [14.5, 4.14, 12.16], [12.86, 2.05, 12.15], [14.45, 5.74, 14.19], [14.47, 1.69, 14.16], [12.85, 2.06, 16.19], [14.46, 4.13, 16.21], [12.85, 0.43, 18.22], [12.85, 4.54, 18.24], [12.85, 2.91, 20.24], [14.46, 0.83, 20.26], [12.85, 5.4, 22.27], [14.46, 3.32, 22.29], [14.46, 1.69, 24.29], [14.46, 5.81, 24.3], [12.85, 2.1, 26.32], [14.45, 4.18, 26.32], [0.08, 2.16, 12.15]]}, "run_times": ["search for forms and paths on the learned potential PET-MAD (209 atoms): 977 s on 16 vCPUs (Intel Xeon).", "r²SCAN relaxations of forms, paths and saddles in the DFT code, 9 runs (209 atoms): 11 to 132 s each on one H100.", "force constants on the learned potential PET-MAD, from which DFT's optimiser starts, 8 runs (209 atoms): 88 to 626 s each on 8 vCPUs (AMD EPYC, Intel Xeon).", "search for forms and paths on the learned potential PET-MAD, 9 runs (80 to 209 atoms): 2 to 139 s each on 8 vCPUs (AMD EPYC, Intel Xeon).", "r²SCAN single point, with a search for lower electronic states, in the DFT code, 10 runs (209 to 432 atoms): 31 to 51 s each on one H100.", "PBEsol stresses of the perfect crystal, for its lattice, in the DFT code (3 atoms): 22 s on 16 vCPUs (AMD EPYC).", "PBEsol single point, with a search for lower electronic states, in the DFT code, 6 runs (209 to 432 atoms): 21 to 30 s each on one H100.", "RPBE stresses of the perfect crystal, for its lattice, in the DFT code (3 atoms): 25 s on 16 vCPUs (AMD EPYC).", "RPBE single point, with a search for lower electronic states, in the DFT code, 6 runs (209 to 432 atoms): 22 to 38 s each on one H100.", "r²SCAN single point, with a search for lower electronic states, in the DFT code (210 atoms): 636 s on 16 vCPUs (AMD EPYC).", "PBEsol single point, with a search for lower electronic states, in the DFT code (210 atoms): 320 s on 16 vCPUs (AMD EPYC).", "RPBE single point, with a search for lower electronic states, in the DFT code (210 atoms): 329 s on 16 vCPUs (AMD EPYC).", "r²SCAN relaxations of forms, paths and saddles in the DFT code, 6 runs (80 atoms): 100 to 506 s each on 8 vCPUs (AMD EPYC 9755).", "r²SCAN single point, with a search for lower electronic states, in the DFT code, 8 runs (80 to 81 atoms): 178 to 280 s each on 8 vCPUs (AMD EPYC, Intel Xeon).", "PBEsol single point, with a search for lower electronic states, in the DFT code, 5 runs (80 to 81 atoms): 87 to 144 s each on 8 vCPUs (AMD EPYC, AMD EPYC 9755).", "RPBE single point, with a search for lower electronic states, in the DFT code, 5 runs (80 to 81 atoms): 93 to 153 s each on 8 vCPUs (AMD EPYC, AMD EPYC 9755).", "r²SCAN relaxation (80 atoms): 28 s on 8 vCPUs (AMD EPYC).", "r²SCAN relaxation (431 atoms): 18 s on one H100."]}